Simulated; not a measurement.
{"title": "F dissolved in Mo₃Si, between its sites and at its vacancies", "series": ["F in silicides, at vacancies", "F in silicides, between the sites", "Light impurities in Mo₃Si, at Mo vacancies", "Light impurities in Mo₃Si, at Si vacancies", "Light impurities in Mo₃Si, between the sites"], "method": "Plane-wave PAW DFT in VASP 6.6.1, in a neutral periodic cell of the ideal crystal, of fixed size, with no spin–orbit coupling. The supercells have no spin, though PBEsol tested the guest's main structures for a moment. The learned potentials PET-MAD-S 1.6 and PET-OMAD-S 1.0 proposed structures and shaped the optimiser's steps, and give none of the values. r²SCAN relaxed them with quicker settings: a coarse 2×2×2 k-mesh, a smearing of 0.2 eV, a cutoff of 400 eV, and softer PAW datasets, some with fewer semicore shells. Those also gave the guest's force constants, by central differences with the host held still. Its final energies are single points at 500 eV, with the recommended or harder datasets, on a 4×4×4 mesh in the coarse mesh's density (Harris's energy), extrapolated from a smearing of 0.1 eV to none. For those each structure was given any symmetry that it had within 0.1 Å, and stretched to those datasets' lattice, which was relaxed at 800 eV. r²SCAN+rVV10, PBEsol and RPBE gave single points at those structures on the coarse mesh, stretched to each one's own lattice (for r²SCAN+rVV10 only to first order, by the pressure), and take r²SCAN's correction for the mesh and its force constants. Each relaxed its own gases and elements.", "search": "Each potential relaxed the guest from starts all over the crystal and within 2.8 Å of each vacancy, and shook the lowest forms. Forms with a neighbour of another element in the vacancy, and the guest at that neighbour's site, were also sought. r²SCAN screened the unlike low ones by single points, and relaxed the likeliest. A lower form can be missed, and the guest meets no other defect or guest. Twenty random cases were searched again, harder and from another seed but with the same potentials. They gave no lower interstitial, and one trap that was 0.04 eV lower. ", "definitions": "A solution energy is that of putting one guest atom in the crystal, in the lowest form found, and is positive where that costs energy. It's static unless it has the zero-point energies, of the guest and the gas alone. At a vacancy the guest may take the empty site or lie beside it, and the removed atom joins its own pure element (body-centred cubic Mo; diamond-cubic Si), so those energies are lower in a crystal that is poor in that element, and the sites are not for one equilibrium. A binding energy is that gained when an interstitial guest meets a vacancy that is already there. A solubility is the guests per host atom in equilibrium with 1 bar of each named gas, for an ideal gas and guests that don't meet. Above about −2 it only says how far the guest's activity must fall for the solution to be dilute, and any compound that the guest forms with the host would cap it. Values at a temperature count the guest's own harmonic vibrations and its equivalent places, but not the host's vibrations, expansion, melting or changes of phase, which can be worth a decade or two. A relaxation volume is the defect's swelling of the crystal at a fixed shape: the rise in the cell's pressure times its volume, over the bulk modulus for an even scaling of the perfect crystal. A free crystal's can differ much where the crystal is anisotropic or its atoms shift under pressure, and a small one even in sign. The strain energy is roughly what the even swelling would release, and hasn't been taken off.", "known_errors": "We found no sound measurement for this sort of guest and host, so these values are unchecked. In tests, a still finer mesh moved solution and binding energies by up to 0.07 eV (6%) in eight cases, harder datasets at 600 eV by up to 0.04 eV (1%) in six, and a self-consistent density moved five solution energies by up to 0.03 eV (1%). Seventeen metals' vacancies were within 3% of a second program's. The fine mesh's own correction can be 0.6 eV (20 to 60%), so the other methods, which borrow it, aren't wholly independent. The cell's size wasn't tested. Relaxation volumes come from the coarse mesh, and were up to 12% off for five interstitials, and probably about 20% for copper's vacancy, though one doubtful test gave 50%.", "host": {"name": "Mo₃Si", "structure": "Cr₃Si type (A15)", "space_group": "Pm-3n (223)", "r²SCAN lattice constants, Å": [4.89, 4.89, 4.89], "r²SCAN bulk modulus, under a uniform stretch with no relaxation, GPa": 265, "supercell": "128 sites, about 14 Å or more from their images", "formation energy, eV per atom": {"r²SCAN": -0.33, "r²SCAN+rVV10": -0.34, "PBEsol": -0.37, "RPBE": -0.31}, "r²SCAN mean Bader charges, e": {"Mo": 0.2, "Si": -0.61}}, "forms": {"as an interstitial": {"solution energy, eV": {"from F₂ gas": {"static": {"r²SCAN": 1.96, "r²SCAN+rVV10": 1.92, "PBEsol": 2.14, "RPBE": 2.39}, "with zero-point energies": {"r²SCAN": 2.01, "r²SCAN+rVV10": 1.96, "PBEsol": 2.18, "RPBE": 2.44}}, "from HF, leaving H₂": {"static": {"r²SCAN": 4.79, "r²SCAN+rVV10": 4.74, "PBEsol": 4.94, "RPBE": 5.09}, "with zero-point energies": {"r²SCAN": 4.75, "r²SCAN+rVV10": 4.7, "PBEsol": 4.9, "RPBE": 5.06}}}, "agreement": "r²SCAN, r²SCAN+rVV10, PBEsol and RPBE put the static solution energy from F₂ gas from 1.92 to 2.39 eV, a spread of 24% of r²SCAN's value.", "log₁₀ of the solubility in this form": {"under F₂": {"100 °C": {"r²SCAN": -30.9, "r²SCAN+rVV10": -30.3, "PBEsol": -33.1, "RPBE": -36.7}, "400 °C": {"r²SCAN": -18.9, "r²SCAN+rVV10": -18.5, "PBEsol": -20.1, "RPBE": -22.0}, "800 °C": {"r²SCAN": -13.2, "r²SCAN+rVV10": -13.0, "PBEsol": -13.9, "RPBE": -15.2}}, "under HF and H₂": {"100 °C": {"r²SCAN": -68.4, "r²SCAN+rVV10": -67.6, "PBEsol": -70.2, "RPBE": -72.4}, "400 °C": {"r²SCAN": -39.7, "r²SCAN+rVV10": -39.4, "PBEsol": -40.8, "RPBE": -42.0}, "800 °C": {"r²SCAN": -26.4, "r²SCAN+rVV10": -26.1, "PBEsol": -27.0, "RPBE": -27.8}}}, "r²SCAN's lowest form": {"form": "The guest lies 1.34 Å from the nearest site, which is one of Si.", "guest's nearest atoms' distances, Å": {"Si": [1.76], "Mo": [2.1, 2.1, 2.1]}, "guest's Bader charge, e": -0.95, "guest's Bader volume, Å³": 7.7, "quanta of the guest's vibrations, meV": [43, 53, 60], "relaxation volume, Å³": 11.5, "strain energy of the fixed cell, eV": 0.06, "atoms around the guest (x y z from it, Å)": "Si 0.87 0.00 1.53; Mo -2.10 0.00 -0.05; Mo 0.77 1.30 -1.46; Mo 0.77 -1.30 -1.46; Mo -0.58 -2.50 1.20; Mo -0.58 2.50 1.20; Mo -1.80 0.00 2.39; Mo -1.79 0.00 -2.50; Mo 3.14 0.00 -0.08; Si -1.77 -2.45 -1.28; Si -1.77 2.45 -1.28; Mo 1.88 2.44 1.15; Mo 1.88 -2.44 1.15"}, "other low forms": [{"static energy over that form, eV": {"r²SCAN": 0.04, "r²SCAN+rVV10": 0.03, "PBEsol": 0.01, "RPBE": 0.01}, "in r²SCAN": {"form": "The guest lies 1.35 Å from the nearest site, which is one of Si.", "guest's nearest atoms' distances, Å": {"Si": [1.76], "Mo": [2.15, 2.15, 2.15]}, "guest's Bader charge, e": -0.96, "guest's Bader volume, Å³": 7.9, "quanta of the guest's vibrations, meV": [45, 45, 50], "relaxation volume, Å³": 11.0, "strain energy of the fixed cell, eV": 0.05, "atoms around the guest (x y z from it, Å)": "Si -1.02 -1.02 1.02; Mo 0.45 -0.90 -1.90; Mo 1.90 0.45 0.90; Mo -0.90 1.90 -0.45; Mo 1.72 -2.02 0.81; Mo -2.02 -0.81 -1.72; Mo -0.81 1.72 2.02; Si 1.68 1.68 -1.68; Mo -0.78 -3.23 -0.46; Mo 0.46 -0.78 3.23; Mo -3.23 0.46 0.78; Mo -0.78 1.68 -2.87; Mo 1.68 2.87 0.78; Mo 2.87 -0.78 -1.68"}}]}, "at the Mo vacancy": {"lone vacancy's formation energy, eV": {"r²SCAN": 2.24, "r²SCAN+rVV10": 2.35, "PBEsol": 2.36, "RPBE": 2.07}, "solution energy, with the making of the vacancy, eV": {"from F₂ gas": {"static": {"r²SCAN": 0.88, "r²SCAN+rVV10": 0.87, "PBEsol": 1.1, "RPBE": 1.22}, "with zero-point energies": {"r²SCAN": 0.9, "r²SCAN+rVV10": 0.89, "PBEsol": 1.12, "RPBE": 1.24}}, "from HF, leaving H₂": {"static": {"r²SCAN": 3.71, "r²SCAN+rVV10": 3.69, "PBEsol": 3.9, "RPBE": 3.92}, "with zero-point energies": {"r²SCAN": 3.64, "r²SCAN+rVV10": 3.63, "PBEsol": 3.84, "RPBE": 3.86}}}, "binding energy, eV": {"static": {"r²SCAN": 3.32, "r²SCAN+rVV10": 3.39, "PBEsol": 3.4, "RPBE": 3.24}, "with zero-point energies": {"r²SCAN": 3.35, "r²SCAN+rVV10": 3.42, "PBEsol": 3.42, "RPBE": 3.27}}, "agreement": "r²SCAN, r²SCAN+rVV10, PBEsol and RPBE put the static binding energy from 3.24 to 3.40 eV, a spread of 5% of r²SCAN's value.", "log₁₀ of the vacancies per host atom that would trap half of the guests": {"100 °C": {"r²SCAN": -45.5, "r²SCAN+rVV10": -46.5, "PBEsol": -46.4, "RPBE": -44.3}, "400 °C": {"r²SCAN": -25.4, "r²SCAN+rVV10": -25.9, "PBEsol": -25.9, "RPBE": -24.7}, "800 °C": {"r²SCAN": -16.1, "r²SCAN+rVV10": -16.4, "PBEsol": -16.4, "RPBE": -15.6}}, "in r²SCAN": {"form": "The guest lies 0.89 Å from the nearest site, which is one of Mo. Site with no atom of its own within 0.7 Å: Mo (0.9 Å from the guest).", "guest's nearest atoms' distances, Å": {"Mo": [2.12, 2.25, 2.25], "Si": [2.49, 2.76, 2.76]}, "guest's Bader charge, e": -0.78, "guest's Bader volume, Å³": 9.0, "quanta of the guest's vibrations, meV": [29, 31, 44], "relaxation volume, Å³": -1.3, "strain energy of the fixed cell, eV": 0.0, "atoms around the guest (x y z from it, Å)": "Mo 1.92 0.00 -0.90; Mo 0.82 1.25 1.68; Mo 0.82 -1.25 1.68; Si -1.76 0.00 1.76; Si 0.81 -2.50 -0.84; Si 0.81 2.50 -0.84; Mo -2.66 0.00 -0.76; Mo -1.67 2.50 0.44; Mo -1.67 -2.50 0.44"}}, "at the Si vacancy": {"lone vacancy's formation energy, eV": {"r²SCAN": 3.72, "r²SCAN+rVV10": 3.86, "PBEsol": 3.92, "RPBE": 3.5}, "solution energy, with the making of the vacancy, eV": {"from F₂ gas": {"static": {"r²SCAN": 2.51, "r²SCAN+rVV10": 2.53, "PBEsol": 2.85, "RPBE": 2.83}, "with zero-point energies": {"r²SCAN": 2.53, "r²SCAN+rVV10": 2.55, "PBEsol": 2.87, "RPBE": 2.85}}, "from HF, leaving H₂": {"static": {"r²SCAN": 5.34, "r²SCAN+rVV10": 5.35, "PBEsol": 5.65, "RPBE": 5.53}, "with zero-point energies": {"r²SCAN": 5.27, "r²SCAN+rVV10": 5.29, "PBEsol": 5.59, "RPBE": 5.47}}}, "binding energy, eV": {"static": {"r²SCAN": 3.17, "r²SCAN+rVV10": 3.24, "PBEsol": 3.21, "RPBE": 3.07}, "with zero-point energies": {"r²SCAN": 3.2, "r²SCAN+rVV10": 3.26, "PBEsol": 3.23, "RPBE": 3.09}}, "agreement": "r²SCAN, r²SCAN+rVV10, PBEsol and RPBE put the static binding energy from 3.07 to 3.24 eV, a spread of 5% of r²SCAN's value.", "log₁₀ of the vacancies per host atom that would trap half of the guests": {"100 °C": {"r²SCAN": -43.9, "r²SCAN+rVV10": -44.8, "PBEsol": -44.2, "RPBE": -42.4}, "400 °C": {"r²SCAN": -24.7, "r²SCAN+rVV10": -25.2, "PBEsol": -24.9, "RPBE": -23.9}, "800 °C": {"r²SCAN": -15.8, "r²SCAN+rVV10": -16.1, "PBEsol": -15.9, "RPBE": -15.3}}, "in r²SCAN": {"form": "The guest lies 0.83 Å from the nearest site, which is one of Si. Site with no atom of its own within 0.7 Å: Si (0.8 Å from the guest).", "guest's nearest atoms' distances, Å": {"Mo": [2.17, 2.17, 2.18, 2.77, 2.77]}, "guest's Bader charge, e": -0.78, "guest's Bader volume, Å³": 8.9, "quanta of the guest's vibrations, meV": [32, 34, 39], "relaxation volume, Å³": 0.7, "strain energy of the fixed cell, eV": 0.0, "atoms around the guest (x y z from it, Å)": "Mo 1.72 1.27 -0.36; Mo 1.72 -1.27 -0.36; Mo 0.44 0.00 2.14; Mo -0.78 -2.50 0.89; Mo -0.78 2.50 0.89; Mo 0.47 0.00 -2.84; Mo -2.00 0.00 2.13; Mo -0.76 -2.47 -1.56; Mo -0.76 2.47 -1.56; Mo -1.96 0.00 -2.76; Mo -3.17 1.21 -0.34; Mo -3.17 -1.21 -0.34"}}}, "run_times": ["a perfect crystal, relaxed in r²SCAN in VASP, 4 runs (1 to 8 atoms): 74 to 553 s each on 32 vCPUs (AMD EPYC, Intel Xeon).", "a perfect crystal, relaxed in PBEsol in VASP, 3 runs (1 to 8 atoms): 35 to 186 s each on 32 vCPUs (AMD EPYC).", "a perfect crystal, relaxed in RPBE in VASP, 3 runs (1 to 8 atoms): 33 to 226 s each on 32 vCPUs (AMD EPYC, Intel Xeon).", "a perfect crystal, relaxed in r²SCAN+rVV10 in VASP, 3 runs (1 to 8 atoms): 50 to 246 s each on 32 vCPUs (AMD EPYC).", "a reference gas, relaxed in r²SCAN in VASP, with its vibrations, 3 runs (2 atoms): 197 to 355 s each on 16 vCPUs (AMD EPYC, Intel Xeon).", "a reference gas, relaxed in PBEsol in VASP, with its vibrations, 3 runs (2 atoms): 142 to 195 s each on 16 vCPUs (AMD EPYC, Intel Xeon).", "a reference gas, relaxed in RPBE in VASP, with its vibrations, 3 runs (2 atoms): 90 to 153 s each on 16 vCPUs (AMD EPYC).", "a reference gas, relaxed in r²SCAN+rVV10 in VASP, with its vibrations, 3 runs (2 atoms): 550 to 829 s each on 16 vCPUs (AMD EPYC).", "single points in r²SCAN and r²SCAN+rVV10 in VASP, with Bader charges by critic2, and r²SCAN's levels on the fine mesh, 9 runs (127 to 129 atoms): 4,302 to 18,295 s each on 32 vCPUs (AMD EPYC, Intel Xeon).", "a PBEsol single point in VASP, on the coarse mesh, 9 runs (127 to 129 atoms): 1,227 to 2,012 s each on 16 vCPUs (AMD EPYC, Intel Xeon).", "a RPBE single point in VASP, on the coarse mesh, 9 runs (127 to 129 atoms): 1,435 to 2,728 s each on 16 vCPUs (AMD EPYC, Intel Xeon).", "a search for forms and paths with the learned potential PET-MAD-S 1.6, which only proposes structures (129 atoms): 1,146 s on 8 vCPUs (AMD EPYC).", "a search for forms and paths with the learned potential PET-OMAD-S 1.0, which only proposes structures (129 atoms): 475 s on 8 vCPUs (Intel Xeon).", "the choice of the next runs, with any further paths from the learned potential PET-MAD-S 1.6, 5 runs: 2 to 4 s each on 4 vCPUs (AMD EPYC, Intel Xeon).", "a r²SCAN single point in VASP, to screen a proposed structure, 20 runs (127 to 129 atoms): 877 to 2,364 s each on 16 vCPUs (AMD EPYC, Intel Xeon).", "a r²SCAN relaxation in VASP, with the guest's force constants, 7 runs (128 to 129 atoms): 3,102 to 7,966 s each on 32 vCPUs (AMD EPYC, Intel Xeon).", "a r²SCAN search for a saddle in VASP, with the guest's force constants and a descent to its ends, 3 runs (129 atoms): 5,202 to 11,234 s each on 32 vCPUs (AMD EPYC, Intel Xeon).", "a r²SCAN search for a saddle in VASP, from an elastic band, with the guest's force constants and a descent to its ends (129 atoms): 12,438 s on 32 vCPUs (AMD EPYC).", "PBEsol single points in VASP, with and without spin, 4 runs (128 to 129 atoms): 2,362 to 3,317 s each on 16 vCPUs (AMD EPYC).", "a search for single sites' forms with the learned potential PET-MAD-S 1.6, which only proposes structures, 2 runs (127 atoms): 333 to 623 s each on 4 vCPUs (AMD EPYC).", "a search for single sites' forms with the learned potential PET-OMat-S 1.0, which only proposes structures, 2 runs (127 atoms): 167 to 230 s each on 4 vCPUs (AMD EPYC).", "a r²SCAN relaxation in VASP, 2 runs (127 atoms): 2,171 to 2,423 s each on 32 vCPUs (AMD EPYC).", "a search for the guest's forms at a vacancy with the learned potential PET-MAD-S 1.6, which only proposes structures, 4 runs (128 atoms): 267 to 636 s each on 8 vCPUs (AMD EPYC).", "a search for the guest's forms at a vacancy with the learned potential PET-OMAD-S 1.0, which only proposes structures, 2 runs (128 atoms): 139 to 519 s each on 8 vCPUs (AMD EPYC)."]}